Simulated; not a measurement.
{"formula": "K2SnTeO6", "space_group": "R3", "property": "effective masses", "method": {"name": "r²SCAN without spin–orbit coupling or phonons, as the bare bands' conductivity masses, averaged over each edge's carriers at 300 K", "program": "The DFT code and BoltzTraP2 26.3.1", "known_error": "We have no test on bands as narrow as its holes', whose masses depend strongly on the functional, and whose real carriers often hop as small polarons, while in our tests the electrons' masses of 12 semiconductors were 8% off HSE06's."}, "notes": ["A carrier's mass is the harmonic mean over directions.", "The distance to the next band is the least at one k-point, among the states within 0.1 eV of the edge.", "Coordinates of k are in the reciprocal axes of the conventional cell.", "The remaining notes are on the crystal's structure and ground state.", "The gap in r²SCAN is typically 20 to 30% too narrow, by our tests."], "caution": "The crystal's structure or ground state is in some doubt; see the notes after the results.", "values": {"electron_mass_mₑ": 0.49, "electron_masses_by_direction_mₑ": {"in the ab plane": 0.42, "along c": 0.74}, "electron_density_of_states_mass_mₑ": 0.49, "effective_density_of_conduction_states_at_300_K_per_cm3": 8.7e+18, "conduction_bottom_at": "Γ", "distance_to_the_next_conduction_band_eV": 3.04, "hole_mass_mₑ": 17, "hole_masses_by_direction_mₑ": {"in the ab plane": 16, "along c": 19}, "hole_density_of_states_mass_mₑ": 34, "effective_density_of_valence_states_at_300_K_per_cm3": 4.9e+21, "valence_top_at": "near k = (0.22, 0.22, 0.67)", "distance_to_the_next_valence_band_eV": 0.0}, "structure": {"cell": {"a": 5.428, "c": 18.218}, "sites": [["K", "3a", 0, 0, 0], ["K", "3a", 0, 0, 0.2832], ["Sn", "3a", 0, 0, 0.4773], ["Te", "3a", 0, 0, 0.8046], ["O", "9b", 0.0699, 0.3572, 0.5355], ["O", "9b", 0.072, 0.7258, 0.4113]], "relaxed_in": "r²SCAN", "starting_structure": "a guess, made by putting other elements into another crystal's structure, and relaxing or resizing it with learned potentials"}, "ground_state": {"method": "r²SCAN", "program": "dft", "energy_above_hull_meV_per_atom": 6, "magnetic_order": "none"}, "notes_on_the_results": {"notes": ["The remaining notes are on the crystal's structure and ground state.", "The crystal lies 6 meV per atom above another structure of this formula, one from our own calculations in space group P-31c."]}, "run_times": {"this_property": ["r²SCAN single point with band energies, 3 runs (10 atoms, 81 k-points): from 10 s (bands at 1 k-point) to 26 s (bands at 108 k-points) on 4 vCPUs (Intel Xeon), summing to 57 s.", "r²SCAN single point with band energies, 3 runs (10 atoms, 81 k-points): from 13 s to 17 s (both of those: bands at 320 k-points) on 16 vCPUs, summing to 46 s.", "BoltzTraP2, band interpolation and Boltzmann transport (10 atoms, 4 bands, 448 irreducible k-points): 9 s on 4 vCPUs (AMD EPYC).", "Together these used 17 vCPU-minutes."]}}